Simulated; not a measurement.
{"property": "how strain changes a point defect's energies", "host": "bixbyite In2O3", "formula": "In2O3", "defect": "Sb on a site of In", "symbol": "Sb_In", "method": "Plane-wave PAW DFT, in a supercell of 160 sites with one k-point away from Γ, Gaussian smearing of 0.01 eV and no symmetry, at 0 K and without vibrations, dispersion or spin–orbit coupling. Each charge starts from its own lowest site, structure and spin, which a search of many sites, rebonded shapes and random moves had found in r²SCAN and HSE06, without strain. HSE06 relaxed the atoms to 0.005 eV/Å without strain, and to 0.01 at each strain of the series. DD-r²SCAN and r²SCAN each moved the atoms again, without strain. Each method has its own lattice and elastic constants, and its cutoff's middle is 510 eV in HSE06, 570 eV in DD-r²SCAN and 570 eV in r²SCAN. DD-r²SCAN is a dielectric-dependent global hybrid on r²SCAN, whose 23.2% of exact exchange is the inverse of r²SCAN's optical permittivity. Each relaxed cell was searched for lower electronic states. A strained one starts from the unstrained structure and magnetic order, so another form may come lower under strain. Dipoles come from the stress less the perfect supercell's, averaged over the defect's own symmetry. Charged formation energies have Kumagai and Oba's correction, with r²SCAN's static permittivity and its slope in the strain. Their dipoles take the band edge's own slope, in place of the program's estimated offset.", "known_error": "Against measurements, and as a share of their mean size, HSE06 missed the volumes of 12 dopants in Si, Ge, GaAs and diamond by 20% on average, the pressure shifts of 16 levels in Si, Ge, GaAs and InP by 19%, and the traceless dipoles of 6 defects in Si and diamond by 26%, with every clear sign right. Most of those levels' shifts are largely the band's own. No other host was checked, and so no oxide or nitride.", "definitions": "Strain and stress are positive in tension. The conventional cell's a lies along x and its b in the plane of x and y, and tensors are listed as xx, yy, zz, yz, xz and xy. The elastic dipole is minus the formation energy's slope in the strain, with the atoms' chemical potentials fixed. The relaxation volume is that energy's slope in the pressure, where 1 Å³ is 6.24 meV/GPa. It's the crystal's change of volume at a fixed number of sites. An atom's listed neighbours are only its nearest, and may leave out bonds that are over about a tenth longer. A charged defect's values depend on where its electrons go, and have the Fermi level tied to the valence band's top unless they name the conduction band. Where a strain splits either edge, dipoles and slopes take its mean, while the series takes the highest valence state and the lowest conduction one. Under biaxial strain the crystal is a film on the named plane with a free face, and under uniaxial stress a bar along the named direction with free sides, both by linear elasticity. Slopes are for the printed orientation under each equivalent plane or direction. The series takes at each sign the one that lowers the energy most, as if the defect could turn. The values hold only for the printed form and its copies under the host's symmetry. Any form on an unlike site or along an unlike bond wasn't strained, though it can lie close in energy and have slopes of the other sign.", "notes": [], "host_crystal": {"space_group": "Ia-3", "a_b_c_Å": {"HSE06": [10.139, 10.139, 10.139], "DD-r²SCAN": [10.079, 10.079, 10.079], "r²SCAN": [10.157, 10.157, 10.157]}, "volume_per_atom_Å3": {"HSE06": 13.03, "DD-r²SCAN": 12.8, "r²SCAN": 13.1}, "bulk_modulus_GPa": {"HSE06": 171, "DD-r²SCAN": 186, "r²SCAN": 169}, "elastic_constants_in_HSE06_GPa": {"C11": 260, "C12": 127, "C44": 67}, "band_gap_eV": {"HSE06": 2.64, "DD-r²SCAN": 3.67, "r²SCAN": 1.67}, "gap_under_pressure_meV_per_GPa": {"HSE06": 37.1, "DD-r²SCAN": 35.6, "r²SCAN": 33.7}, "dipole_to_add_per_unit_charge_for_the_conduction_band_in_HSE06_eV": [6.3, 6.3, 6.3, 0.0, 0.0, 0.0]}, "states": [{"charge": 2, "net_spin_μB": 0, "structure_in_HSE06": {"point_group_within_0.1_Å": "-3", "in_words": "One Sb has 6 O at 2.00 Å, and lies on a site of In, which in the perfect crystal has 6 neighbours at a mean 2.18 Å.", "nearest_atoms_Å": ["Sb 0.00 0.00 0.00", "O 0.82 -1.27 -1.31", "O 1.27 1.31 -0.82", "O -1.27 -1.31 0.82", "O 1.31 -0.82 1.27", "O -1.31 0.82 -1.27", "O -0.82 1.27 1.31"]}, "Bader_charges_and_volumes_in_HSE06": "Sb +3.05 e and 9.3 Å³; the perfect host's In +1.97 e and 12.1 Å³; the perfect host's O -1.32 e and 13.6 Å³", "elastic_dipole_eV": {"HSE06": [-1.3, -1.3, -1.3, 1.7, 1.7, 1.7], "DD-r²SCAN": [-1.6, -1.6, -1.6, 1.6, 1.6, 1.6], "r²SCAN": [-0.8, -0.8, -0.8, 1.5, 1.5, 1.5]}, "relaxation_volume_Å3": {"HSE06": -1.2, "DD-r²SCAN": -1.4, "r²SCAN": -0.7}, "relaxation_volume_with_the_Fermi_level_at_the_conduction_band_Å3": {"HSE06": 10.7, "DD-r²SCAN": 10.0, "r²SCAN": 10.1}, "slopes_of_the_formation_energy": {"meV_per_%_of_biaxial_strain": {"(0 0 1), (0 1 0), (1 0 0)": {"HSE06": 13, "DD-r²SCAN": 16, "r²SCAN": 8}}, "meV_per_%_of_strain_under_uniaxial_stress": {"[1 1 0], [1 0 1], [0 1 1]": {"HSE06": -18, "DD-r²SCAN": -15, "r²SCAN": -17}, "[1 -1 0], [1 0 -1], [0 1 -1]": {"HSE06": 26, "DD-r²SCAN": 26, "r²SCAN": 22}}}}], "agreement_of_the_methods": "Each of the defect's volumes and slopes has 3 methods. Of the 5 that aren't close to zero, they agree on every sign, and their range is a median 17% of the largest size.", "series_in_HSE06": {"hydrostatic_pressure": {"volume_change_%": [-1.5, 0.0, 1.5], "pressure_GPa": [2.66, 0.0, -2.47], "band_gap_eV": [2.734, 2.637, 2.543], "charge_+2": {"change_in_formation_energy_meV": [-18, 0, 15], "the_same_at_the_conduction_band_meV": [175, 0, -174], "mean_distance_from_Sb_to_its_6_nearest_O_Å": [1.997, 2.004, 2.01]}}, "biaxial_strain_on_(0 0 1)_unless_another_is_named": {"strain_%": [-2.0, -1.0, 0.0, 1.0, 2.0], "stress_GPa": [-5.54, -2.7, 0.0, 2.56, 4.99], "volume_change_per_unit_strain": 1.02, "band_gap_eV": [2.72, 2.685, 2.637, 2.558, 2.467], "rise_of_the_valence_top_beyond_its_mean_slope_meV": [38, 15, 0, 13, 33], "charge_+2": {"change_in_formation_energy_meV": [49, 18, 0, 36, 82], "the_same_at_the_conduction_band_meV": [214, 113, 0, -123, -259], "mean_distance_from_Sb_to_its_6_nearest_O_Å": [1.995, 1.999, 2.004, 2.008, 2.012]}}, "uniaxial_stress_along_[1 1 0]_unless_another_is_named": {"strain_%": [-1.0, 0.0, 1.0], "stress_GPa": [-1.81, 0.0, 1.74], "volume_change_per_unit_strain": 0.35, "band_gap_eV": [2.654, 2.637, 2.612], "rise_of_the_valence_top_beyond_its_mean_slope_meV": [5, 0, 3], "charge_+2": {"direction": ["[1 -1 0]", null, "[1 1 0]"], "change_in_formation_energy_meV": [-15, 0, -13], "the_same_at_the_conduction_band_meV": [18, 0, -64], "mean_distance_from_Sb_to_its_6_nearest_O_Å": [2.002, 2.004, 2.005]}}}, "run_times": ["HSE06 relaxation and search for lower states of the perfect supercell, in the DFT code (160 atoms): 33 s on one H200.", "HSE06 relaxation and search for lower states, in the DFT code (160 atoms): 32 s on one H100.", "HSE06 relaxations and searches for lower states under strain of the perfect supercell, in the DFT code (160 atoms): 53 s on one H100.", "HSE06 relaxations and searches for lower states under strain of the perfect supercell, in the DFT code, 3 runs (160 atoms): 62 to 116 s each on one H200.", "HSE06 relaxations and searches for lower states under strain, in the DFT code (160 atoms): 225 s on one H100.", "DD-r²SCAN relaxation and search for lower states of the perfect supercell, in the DFT code (160 atoms): 50 s on one H100.", "DD-r²SCAN relaxation and search for lower states, in the DFT code (160 atoms): 43 s on one H100.", "r²SCAN relaxation and search for lower states of the perfect supercell, in the DFT code (160 atoms): 91 s on 16 vCPUs (AMD EPYC).", "r²SCAN relaxation and search for lower states, in the DFT code (160 atoms): 128 s on 16 vCPUs (AMD EPYC)."]}